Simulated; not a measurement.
{"material": "I-42d AgAlTe₂(110) on I4₁/amd ZrSiO₄(110)", "family": "junctions of semiconductors and insulators", "design": {"substrate": "ZrSiO4", "film": "AgAlTe2", "fit": 1}, "method": "One abrupt interface between two stoichiometric slabs in vacuum, at 0 K, with the film strained to the substrate. Indices are on the axes of each space group's standard setting. Each crystal was relaxed beforehand in r²SCAN+rVV10 in VASP. The learned potential PET-MAD ranked its faces and endings, and with D3 chose the arrangement, and but for magnetic metals and some other magnets set the film's thinning and inner displacements and each slab's far face, which DFT holds as they are. r²SCAN+rVV10 in our DFT code (PAW, 480 eV, dipole correction) relaxed up to 6 Å on each side of the interface, and the same atoms of each slab alone, for up to three pairs of endings. The values are those of the pair with the highest work of separation less the cost of its two cuts, which is the potential's less what the bare slabs gain in DFT. Band edges are those of the unstrained bulk crystals in HSE06, plus any spin–orbit shift from r²SCAN in VASP, lined up by the atoms' potentials in each slab's middle, and followed to the interface along any field there.", "check_against_measurements": {"summary": "The valence offsets were compared with published measurements on 103 pairs, whatever face was measured, and the conduction offsets on 40, many of them derived from measured gaps. They were 0.91 and 0.93 eV off (root mean square). Half of the valence offsets were within 0.38 eV, but 19 missed by over 1 eV, and the worst by 3.9 eV. Sorted afterwards, those with a face that is said to be made neutral by a partly filled plane, or with a warning of a field, did no better than predicting no change, and those with a gap of over 6 eV were about 1.2 eV off. The work and the dipole are unchecked. About a fifth of the library was added after this comparison: most of its magnets, ordered alloys and semimetals, every crystal of over 24 atoms, and those with Pr, Nd or a noble gas.", "properties": {"valence offset": {"bar": "missed, with a mean error in a change of 0.92 eV, against a bar of 0.35 and 1.76 for predicting no change", "least_change_taken_as_resolved": "0.95 eV"}, "conduction offset": {"bar": "missed, with a mean error in a change of 0.70 eV, against a bar of 0.35 and 1.42 for predicting no change", "least_change_taken_as_resolved": "0.95 eV"}}}, "known_limit": "Our DFT code often warns that a k-mesh, which is shifted off Γ, lacks the crystal's symmetry. For 107 bulk crystals with that warning, the HSE06 gaps were within 0.1 eV of VASP's. Its effect on the slabs is untested.", "warnings": ["Nothing tests how far the two crystals would react in time, or whether this interface could be grown. Other faces, endings or oxygen contents can give very different values."], "substrate": {"formula": "ZrSiO4", "space_group": "I4_1/amd", "lattice_lengths_A": [6.605, 6.605, 5.99], "face": "(110)", "cells_in_the_ending": 1, "outer_planes_before_relaxing": "O₂, ZrSi at 0.9 Å, O₂ at 1.7 Å, O₂ at 2.3 Å", "on_the_relaxed_bare_face": "each element's outermost atom lies at a depth of 0.0 Å for O, 0.8 Å for Si and 1.0 Å for Zr", "hse06_gap_eV": 6.49, "r2scan_rvv10_gap_without_spin_orbit_coupling_eV": 5.27, "spin_orbit_coupling_included": true, "bare_ionisation_energy_eV": 9.26, "bare_electron_affinity_eV": 2.78}, "film": {"formula": "AgAlTe2", "space_group": "I-42d", "lattice_lengths_A": [6.338, 6.338, 12.03], "face": "(110)", "cells_in_the_ending": 1, "outer_planes_before_relaxing": "AgAlTe₂, AgAlTe₂ at 2.3 Å", "on_the_relaxed_bare_face": "each element's outermost atom lies at a depth of 0.0 Å for Te, 1.2 Å for Al and 1.2 Å for Ag", "note": "The lattice lengths are the unstrained crystal's, and the bare levels the strained film's.", "hse06_gap_eV": 1.96, "r2scan_rvv10_gap_without_spin_orbit_coupling_eV": 1.71, "spin_orbit_coupling_included": true, "bare_ionisation_energy_eV": 5.55, "bare_electron_affinity_eV": 3.58}, "fit": "2 cells of AgAlTe₂(110) on 4 of ZrSiO₄(110), with [1-10] along [1-10], in 111.9 Å² and 264 atoms; the film is strained by +4.2% and −0.4% in the plane and −1.1% along its normal", "values": {"valence_offset_eV": 4.04, "conduction_offset_eV": -0.48, "work_of_separation_J_per_m2": 0.57, "shortest_distance_across_A": 1.81, "interface_dipole_eV": 0.32, "alignment": "straddling (type I), with the lower conduction edge in AgAlTe₂ and the higher valence edge in AgAlTe₂"}, "standard_errors": {}, "definitions": {"valence_offset_eV": "The film's valence edge less the substrate's.", "conduction_offset_eV": "The film's conduction edge less the substrate's.", "work_of_separation_J_per_m2": "The energy to part the interface into two relaxed slabs, with the film still strained.", "shortest_distance_across_A": "The shortest distance between an atom of the substrate and one of the film.", "interface_dipole_eV": "How far joining raises the film's levels against the substrate's, from where a common vacuum level puts them."}, "search": ["the learned potential PET-MAD, with D3's dispersion, relaxed 32 placings, and has a work of separation of 0.64 J/m² for this one", "ZrSiO₄ ends, before relaxing and in one cell of its face, in O₂, ZrSi at 0.9 Å, O₂ at 1.7 Å, O₂ at 2.3 Å", "AgAlTe₂ ends, before relaxing and in one cell of its face, in AgAlTe₂, AgAlTe₂ at 2.3 Å"], "other_endings": [], "bonding": "shortest distance across 1.81 Å (Al–O, the film's atom first); contacts within 1.17 times their covalent radii and 0.7 Å of both atoms' shortest: Al–O 1.8 per nm² at 1.81–1.84 Å, Te–Zr 2.7 per nm² at 3.11–3.46 Å", "structure": {"cell_A": [[-7.864, 5.042, 0.0], [-6.466, -10.084, 0.0], [0.0, 0.0, 51.84]], "symbols": "O O Zr Si O O O O Zr Si O O O O Zr Si O O O O Zr Si O O O O Zr Si O O O O Zr Si O O O O Zr Si O O O O Zr Si O O O O Zr Si O O O O Zr Si O O O O Zr Si O O O O Zr Si O O O O Zr Si O O O O Zr Si O O O O Zr Si O O O O Zr Si O O O O Zr Si O O O O Zr Si O O O O Zr Si O O O O Zr Si O O O O Zr Si O O O O Zr Si O O O O Zr Si O O O O Zr Si O O O O Zr Si O O O O Zr Si O O O O Zr Si O O O O Zr Si O O O O Zr Si O O O O Zr Si O O O O Zr Si O O O O Zr Si O O Te Ag Al Te Te Ag Al Te Te Ag Al Te Te Ag Al Te Te Ag Al Te Te Ag Al Te Te Ag Al Te Te Ag Al Te Te Ag Al Te Te Ag Al Te Te Ag Al Te Te Ag Al Te Te Ag Al Te Te Ag Al Te Te Ag Al Te Te Ag Al Te Te Ag Al Te Te Ag Al Te", "substrate_atoms": 192, "positions_from_the_learned_potential_A": [[-4.59, -3.95, 6.8], [-9.73, -1.1, 6.79], [-8.33, -0.0, 7.83], [-9.94, -2.52, 7.59], [-5.74, -2.81, 8.53], [-8.6, -2.23, 8.54], [-7.46, -4.62, 9.23], [-6.88, -0.41, 9.24], [-7.17, -2.52, 10.06], [-3.23, -5.04, 10.09], [-8.92, -3.68, 10.95], [-5.41, -1.36, 10.94], [-8.18, -1.37, 11.54], [-6.15, -3.68, 11.54], [-9.94, -2.52, 12.41], [-8.32, -0.0, 12.41], [-9.63, -0.44, 13.27], [-4.7, -4.6, 13.27], [-5.86, -2.08, 13.88], [-8.47, -2.96, 13.88], [-11.1, -0.0, 14.74], [-7.16, -2.52, 14.74], [-7.31, -1.15, 15.6], [-7.02, -3.89, 15.6], [-4.24, -3.89, 16.22], [-10.09, -1.15, 16.22], [-6.01, -5.04, 17.08], [-9.94, -2.52, 17.08], [-5.7, -2.96, 17.94], [-8.63, -2.08, 17.94], [-7.48, -4.6, 18.55], [-6.85, -0.44, 18.55], [-7.16, -2.52, 19.41], [-11.1, -0.0, 19.41], [-8.92, -3.68, 20.29], [-5.41, -1.36, 20.29], [-8.17, -1.39, 20.91], [-6.18, -3.66, 20.94], [-9.92, -2.54, 21.75], [-8.31, -0.01, 21.74], [-9.64, -0.44, 22.58], [-4.7, -4.6, 22.62], [-5.83, -2.16, 23.3], [-8.49, -2.91, 23.33], [-8.93, -5.07, 24.13], [-7.18, -2.41, 24.21], [-7.12, -0.99, 24.97], [-7.17, -3.69, 25.25], [-6.9, 1.09, 6.8], [-4.18, -1.1, 6.79], [-2.78, -0.0, 7.83], [-4.39, -2.52, 7.59], [-8.06, 2.24, 8.53], [-3.05, -2.23, 8.54], [-9.78, 0.42, 9.23], [-1.33, -0.41, 9.24], [-1.62, -2.52, 10.06], [-5.55, 0.0, 10.09], [-3.37, -3.68, 10.95], [-7.72, 3.68, 10.94], [-2.63, -1.37, 11.54], [-8.46, 1.36, 11.54], [-4.39, -2.52, 12.41], [-2.77, -0.0, 12.41], [-4.08, -0.44, 13.27], [-7.02, 0.44, 13.27], [-8.18, 2.96, 13.88], [-2.92, -2.96, 13.88], [-5.55, -0.0, 14.74], [-9.48, 2.52, 14.74], [-1.76, -1.15, 15.6], [-9.33, 1.15, 15.6], [-6.56, 1.15, 16.22], [-4.54, -1.15, 16.22], [-8.32, 0.0, 17.08], [-4.39, -2.52, 17.08], [-8.01, 2.08, 17.94], [-3.09, -2.08, 17.94], [-9.79, 0.44, 18.55], [-1.3, -0.44, 18.55], [-1.62, -2.52, 19.41], [-5.55, -0.0, 19.41], [-3.37, -3.68, 20.3], [-7.72, 3.68, 20.3], [-2.63, -1.35, 20.9], [-8.46, 1.35, 20.89], [-4.4, -2.51, 21.75], [-2.79, 0.01, 21.76], [-4.11, -0.42, 22.6], [-7.0, 0.42, 22.6], [-8.15, 2.88, 23.22], [-2.94, -2.81, 23.26], [-11.09, -0.02, 23.96], [-9.43, 2.44, 24.15], [-1.26, -1.24, 25.15], [-9.6, 1.03, 24.92], [-7.82, -8.99, 6.8], [-6.5, 3.94, 6.79], [-11.56, -5.04, 7.83], [-6.71, 2.52, 7.59], [-8.98, -7.85, 8.53], [-5.36, 2.82, 8.54], [-4.23, 0.42, 9.23], [-10.11, -5.46, 9.24], [-10.4, -7.56, 10.06], [-0.0, 0.0, 10.09], [-5.68, 1.36, 10.95], [-8.64, -6.41, 10.94], [-11.42, -6.41, 11.54], [-2.91, 1.36, 11.54], [-6.71, 2.52, 12.41], [-11.56, -5.04, 12.41], [-12.86, -5.48, 13.27], [-1.47, 0.44, 13.27], [-9.09, -7.12, 13.88], [-5.24, 2.08, 13.88], [-0.0, -0.0, 14.74], [-3.93, 2.52, 14.74], [-10.54, -6.2, 15.6], [-3.79, 1.15, 15.6], [-7.48, -8.93, 16.22], [-6.85, 3.89, 16.22], [-2.77, -0.0, 17.08], [-6.71, 2.52, 17.08], [-8.93, -8.0, 17.94], [-5.4, 2.96, 17.94], [-4.24, 0.44, 18.55], [-10.09, -5.48, 18.55], [-3.93, 2.52, 19.41], [-0.0, -0.0, 19.41], [-5.68, 1.36, 20.29], [-8.65, -6.39, 20.31], [-11.41, -6.43, 20.89], [-2.91, 1.38, 20.92], [-6.7, 2.48, 21.73], [-11.52, -5.05, 21.72], [-12.83, -5.47, 22.59], [-1.5, 0.42, 22.68], [-9.07, -7.21, 23.32], [-5.29, 2.13, 23.26], [-5.54, -0.01, 24.07], [-3.97, 2.5, 24.19], [-10.46, -6.17, 24.96], [-4.03, 1.11, 25.03], [-10.13, -3.95, 6.8], [-7.41, -6.15, 6.79], [-6.01, -5.04, 7.83], [-7.62, -7.56, 7.59], [-11.29, -2.81, 8.53], [-6.28, -7.27, 8.54], [-13.01, -4.62, 9.23], [-4.56, -5.46, 9.24], [-4.85, -7.56, 10.06], [-8.78, -5.04, 10.09], [-6.6, -8.72, 10.95], [-10.96, -1.36, 10.94], [-5.87, -6.41, 11.54], [-11.69, -3.68, 11.54], [-7.62, -7.56, 12.41], [-6.01, -5.04, 12.41], [-7.31, -5.48, 13.27], [-10.25, -4.6, 13.27], [-11.41, -2.08, 13.88], [-6.15, -8.0, 13.88], [-8.78, -5.04, 14.74], [-12.71, -2.52, 14.74], [-5.0, -6.2, 15.6], [-12.57, -3.89, 15.6], [-9.79, -3.89, 16.22], [-7.77, -6.2, 16.22], [-11.56, -5.04, 17.08], [-7.62, -7.56, 17.08], [-11.24, -2.96, 17.94], [-6.32, -7.12, 17.94], [-13.03, -4.6, 18.55], [-4.54, -5.48, 18.55], [-4.85, -7.56, 19.41], [-8.78, -5.04, 19.41], [-6.6, -8.73, 20.31], [-10.96, -1.36, 20.3], [-5.91, -6.38, 20.93], [-11.67, -3.69, 20.88], [-7.64, -7.53, 21.77], [-6.05, -5.02, 21.8], [-7.33, -5.44, 22.73], [-10.22, -4.64, 22.6], [-11.38, -2.21, 23.24], [-6.17, -7.91, 23.24], [-14.26, -5.0, 23.91], [-12.71, -2.53, 24.19], [-4.68, -6.15, 25.0], [-12.93, -3.94, 25.02], [-7.88, 1.37, 45.05], [-5.45, 0.88, 43.86], [-8.97, 3.3, 43.86], [-3.64, -1.36, 44.43], [-6.53, -9.97, 42.38], [-8.4, 0.36, 42.53], [-11.74, -5.04, 42.29], [-3.42, -4.91, 42.19], [-3.78, -1.13, 40.18], [-0.95, -1.28, 40.08], [-4.87, 1.29, 40.09], [-7.53, 1.25, 40.01], [-3.25, -5.06, 37.95], [-11.7, -5.06, 37.89], [-8.45, 0.03, 37.87], [-6.66, -9.95, 37.79], [-7.71, 1.39, 35.74], [-4.88, 1.24, 35.65], [-0.94, -1.23, 35.66], [-3.59, -1.28, 35.58], [-0.01, -0.01, 33.52], [-8.47, -0.01, 33.46], [-11.68, -5.01, 33.44], [-3.43, -4.91, 33.36], [-3.64, -1.0, 31.46], [-0.78, -1.21, 31.08], [-4.91, 1.34, 31.22], [-7.54, 1.24, 31.2], [-11.02, 0.01, 29.18], [-11.8, -4.63, 28.47], [-8.35, -0.01, 29.01], [-0.34, 0.11, 28.65], [-7.47, 1.58, 27.19], [-4.62, 0.58, 27.42], [-1.51, -1.59, 26.93], [-4.06, -1.99, 26.61], [-7.18, -6.19, 45.05], [-4.75, -6.69, 43.86], [-8.27, -4.26, 43.86], [-10.81, -3.88, 44.43], [-7.23, -2.4, 42.38], [-7.7, -7.2, 42.53], [-4.57, -2.52, 42.29], [-10.58, -7.43, 42.19], [-10.94, -3.65, 40.18], [-8.12, -3.8, 40.08], [-4.17, -6.27, 40.09], [-6.83, -6.32, 40.01], [-3.94, 2.51, 37.95], [-4.54, -2.54, 37.89], [-7.75, -7.53, 37.87], [-7.36, -2.39, 37.79], [-7.01, -6.17, 35.74], [-4.18, -6.32, 35.65], [-8.1, -3.75, 35.66], [-10.76, -3.8, 35.58], [-7.18, -2.53, 33.52], [-7.77, -7.58, 33.46], [-4.52, -2.49, 33.44], [-10.6, -7.43, 33.36], [-11.04, -3.75, 31.2], [-8.23, -3.88, 31.25], [-4.15, -6.32, 31.23], [-6.82, -6.35, 31.13], [-10.54, -7.44, 29.11], [-4.4, -2.45, 29.3], [-7.92, -7.6, 29.07], [-7.21, -2.39, 29.11], [-7.19, -6.33, 26.95], [-4.42, -6.73, 27.43], [-7.73, -3.76, 26.96], [-10.21, -3.42, 26.49]], "relaxed_positions_A": [[-4.59, -3.95, 6.8], [-9.73, -1.1, 6.79], [-8.33, -0.0, 7.83], [-9.94, -2.52, 7.59], [-5.74, -2.81, 8.53], [-8.6, -2.23, 8.54], [-7.46, -4.62, 9.23], [-6.88, -0.41, 9.24], [-7.17, -2.52, 10.06], [-3.23, -5.04, 10.09], [-8.92, -3.68, 10.95], [-5.41, -1.36, 10.94], [-8.18, -1.37, 11.54], [-6.15, -3.68, 11.54], [-9.94, -2.52, 12.41], [-8.32, 0.0, 12.41], [-9.63, -0.44, 13.27], [-4.7, -4.6, 13.27], [-5.86, -2.08, 13.88], [-8.47, -2.96, 13.88], [-11.1, 0.0, 14.74], [-7.16, -2.52, 14.74], [-7.31, -1.15, 15.6], [-7.02, -3.89, 15.6], [-4.24, -3.89, 16.22], [-10.09, -1.15, 16.22], [-6.01, -5.04, 17.08], [-9.94, -2.52, 17.08], [-5.7, -2.96, 17.94], [-8.63, -2.08, 17.94], [-7.48, -4.6, 18.55], [-6.85, -0.44, 18.55], [-7.16, -2.52, 19.41], [-11.1, 0.0, 19.41], [-8.93, -3.68, 20.27], [-5.4, -1.37, 20.27], [-8.16, -1.38, 20.88], [-6.18, -3.67, 20.91], [-9.91, -2.54, 21.76], [-8.3, -0.01, 21.73], [-9.64, -0.46, 22.56], [-4.68, -4.59, 22.58], [-5.83, -2.17, 23.27], [-8.48, -2.91, 23.3], [-8.93, -5.07, 24.14], [-7.18, -2.42, 24.19], [-7.12, -0.99, 24.93], [-7.17, -3.7, 25.22], [-6.9, 1.09, 6.8], [-4.18, -1.1, 6.79], [-2.78, -0.0, 7.83], [-4.39, -2.52, 7.59], [-8.06, 2.24, 8.53], [-3.05, -2.23, 8.54], [-9.78, 0.42, 9.23], [-1.33, -0.41, 9.24], [-1.62, -2.52, 10.06], [-5.55, 0.0, 10.09], [-3.37, -3.68, 10.95], [-7.72, 3.68, 10.94], [-2.63, -1.37, 11.54], [-8.46, 1.36, 11.54], [-4.39, -2.52, 12.41], [-2.77, 0.0, 12.41], [-4.08, -0.44, 13.27], [-7.02, 0.44, 13.27], [-8.18, 2.96, 13.88], [-2.92, -2.96, 13.88], [-5.55, 0.0, 14.74], [-9.48, 2.52, 14.74], [-1.76, -1.15, 15.6], [-9.33, 1.15, 15.6], [-6.56, 1.15, 16.22], [-4.54, -1.15, 16.22], [-8.32, 0.0, 17.08], [-4.39, -2.52, 17.08], [-8.01, 2.08, 17.94], [-3.09, -2.08, 17.94], [-9.79, 0.44, 18.55], [-1.3, -0.44, 18.55], [-1.62, -2.52, 19.41], [-5.55, 0.0, 19.41], [-3.38, -3.67, 20.28], [-7.71, 3.67, 20.28], [-2.63, -1.34, 20.87], [-8.46, 1.35, 20.87], [-4.4, -2.51, 21.75], [-2.79, 0.01, 21.75], [-4.11, -0.42, 22.59], [-6.99, 0.42, 22.57], [-8.15, 2.89, 23.21], [-2.92, -2.81, 23.23], [-11.09, -0.02, 23.96], [-9.44, 2.45, 24.14], [-1.28, -1.23, 25.13], [-9.59, 1.02, 24.9], [-7.82, -8.99, 6.8], [-6.5, 3.94, 6.79], [-11.56, -5.04, 7.83], [-6.71, 2.52, 7.59], [-8.98, -7.85, 8.53], [-5.36, 2.82, 8.54], [-4.23, 0.42, 9.23], [-10.11, -5.46, 9.24], [-10.4, -7.56, 10.06], [-0.0, 0.0, 10.09], [-5.68, 1.36, 10.95], [-8.64, -6.41, 10.94], [-11.42, -6.41, 11.54], [-2.91, 1.36, 11.54], [-6.71, 2.52, 12.41], [-11.56, -5.04, 12.41], [-12.86, -5.48, 13.27], [-1.47, 0.44, 13.27], [-9.09, -7.12, 13.88], [-5.24, 2.08, 13.88], [0.0, 0.0, 14.74], [-3.93, 2.52, 14.74], [-10.54, -6.2, 15.6], [-3.79, 1.15, 15.6], [-7.48, -8.93, 16.22], [-6.85, 3.89, 16.22], [-2.77, 0.0, 17.08], [-6.71, 2.52, 17.08], [-8.93, -8.0, 17.94], [-5.4, 2.96, 17.94], [-4.24, 0.44, 18.55], [-10.09, -5.48, 18.55], [-3.93, 2.52, 19.41], [0.0, 0.0, 19.41], [-5.69, 1.37, 20.27], [-8.65, -6.4, 20.29], [-11.4, -6.42, 20.88], [-2.92, 1.38, 20.9], [-6.7, 2.49, 21.73], [-11.53, -5.05, 21.71], [-12.85, -5.48, 22.57], [-1.49, 0.43, 22.65], [-9.07, -7.21, 23.3], [-5.29, 2.13, 23.25], [-5.53, -0.01, 24.08], [-3.97, 2.5, 24.18], [-10.48, -6.16, 24.94], [-4.02, 1.11, 25.01], [-10.13, -3.95, 6.8], [-7.41, -6.15, 6.79], [-6.01, -5.04, 7.83], [-7.62, -7.56, 7.59], [-11.29, -2.81, 8.53], [-6.28, -7.27, 8.54], [-13.01, -4.62, 9.23], [-4.56, -5.46, 9.24], [-4.85, -7.56, 10.06], [-8.78, -5.04, 10.09], [-6.6, -8.72, 10.95], [-10.96, -1.36, 10.94], [-5.87, -6.41, 11.54], [-11.69, -3.68, 11.54], [-7.62, -7.56, 12.41], [-6.01, -5.04, 12.41], [-7.31, -5.48, 13.27], [-10.25, -4.6, 13.27], [-11.41, -2.08, 13.88], [-6.15, -8.0, 13.88], [-8.78, -5.04, 14.74], [-12.71, -2.52, 14.74], [-5.0, -6.2, 15.6], [-12.57, -3.89, 15.6], [-9.79, -3.89, 16.22], [-7.77, -6.2, 16.22], [-11.56, -5.04, 17.08], [-7.62, -7.56, 17.08], [-11.24, -2.96, 17.94], [-6.32, -7.12, 17.94], [-13.03, -4.6, 18.55], [-4.54, -5.48, 18.55], [-4.85, -7.56, 19.41], [-8.78, -5.04, 19.41], [-6.61, -8.72, 20.3], [-10.96, -1.37, 20.28], [-5.9, -6.38, 20.9], [-11.68, -3.69, 20.86], [-7.64, -7.53, 21.77], [-6.05, -5.02, 21.78], [-7.32, -5.45, 22.71], [-10.22, -4.63, 22.58], [-11.39, -2.2, 23.21], [-6.17, -7.91, 23.22], [-14.26, -5.01, 23.93], [-12.71, -2.52, 24.16], [-4.7, -6.13, 24.95], [-12.91, -3.94, 24.98], [-7.9, 1.37, 45.01], [-5.47, 0.87, 43.81], [-8.99, 3.3, 43.82], [-3.67, -1.37, 44.39], [-6.55, -9.97, 42.33], [-8.42, 0.36, 42.49], [-11.76, -5.05, 42.24], [-3.44, -4.91, 42.15], [-3.8, -1.13, 40.13], [-0.97, -1.28, 40.03], [-4.89, 1.29, 40.04], [-7.55, 1.24, 39.97], [-3.27, -5.06, 37.9], [-11.72, -5.06, 37.84], [-8.47, 0.03, 37.82], [-6.69, -9.95, 37.74], [-7.73, 1.39, 35.7], [-4.91, 1.24, 35.6], [-0.96, -1.23, 35.61], [-3.62, -1.28, 35.54], [-0.04, -0.02, 33.47], [-8.49, -0.02, 33.41], [-11.71, -5.01, 33.39], [-3.45, -4.91, 33.31], [-3.66, -1.0, 31.39], [-0.78, -1.23, 31.04], [-4.93, 1.33, 31.19], [-7.56, 1.23, 31.15], [-11.03, -0.02, 29.1], [-11.73, -4.59, 28.4], [-8.33, -0.02, 28.94], [-0.32, 0.12, 28.62], [-7.45, 1.63, 27.15], [-4.59, 0.55, 27.5], [-1.52, -1.57, 26.92], [-4.09, -1.94, 26.56], [-7.2, -6.19, 45.01], [-4.77, -6.69, 43.81], [-8.29, -4.26, 43.82], [-10.83, -3.89, 44.39], [-7.25, -2.41, 42.33], [-7.72, -7.21, 42.49], [-4.6, -2.53, 42.24], [-10.6, -7.43, 42.15], [-10.97, -3.65, 40.13], [-8.14, -3.8, 40.03], [-4.19, -6.27, 40.04], [-6.85, -6.32, 39.97], [-3.97, 2.5, 37.9], [-4.56, -2.54, 37.84], [-7.78, -7.53, 37.82], [-7.39, -2.39, 37.74], [-7.03, -6.17, 35.7], [-4.21, -6.32, 35.6], [-8.12, -3.75, 35.61], [-10.78, -3.8, 35.54], [-7.2, -2.54, 33.47], [-7.79, -7.58, 33.41], [-4.54, -2.49, 33.39], [-10.62, -7.43, 33.31], [-11.09, -3.75, 31.14], [-8.29, -3.88, 31.24], [-4.17, -6.31, 31.19], [-6.84, -6.33, 31.08], [-10.54, -7.4, 29.08], [-4.41, -2.52, 29.27], [-7.93, -7.6, 29.04], [-7.21, -2.42, 29.1], [-7.25, -6.37, 26.85], [-4.54, -6.79, 27.47], [-7.73, -3.77, 26.94], [-10.19, -3.35, 26.4]], "largest_force_eV_per_A": 0.066}, "run_times": ["structure search with the learned potential PET-MAD and D3 (264 atoms): 799 s on 16 vCPUs (AMD EPYC).", "r²SCAN+rVV10 potentials and edges of a bulk crystal in our DFT code, 2 runs (8 to 12 atoms): 5 s each on 16 vCPUs (AMD EPYC).", "HSE06 band edges of a bulk crystal in our DFT code, 2 runs (8 to 12 atoms): 9 to 17 s each on 16 vCPUs (AMD EPYC).", "r²SCAN+rVV10 relaxation of a slab in our DFT code, 3 runs (72 to 264 atoms): 96 to 1,428 s each on 16 vCPUs (AMD EPYC).", "r²SCAN+rVV10 single point of a slab in our DFT code, 3 runs (72 to 264 atoms): 43 to 305 s each on 16 vCPUs (AMD EPYC, Intel Xeon)."]}